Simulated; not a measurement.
{"formula": "AgAlSiSe4", "space_group": "I-4", "property": "Raman spectrum", "method": {"name": "harmonic modes at Γ, from force constants by displacements in r²SCAN+rVV10, and Born charges and Raman tensors by perturbation theory in r²SCAN, with Placzek's formula for a powder's areas at 532 nm and 300 K, off resonance", "program": "The DFT code, with our own scripts for the modes, their symmetries and their areas", "known_error": "In our tests on 40 insulators, half of 110 measured Raman lines were met within 1.4%, and nine in ten within 7%; the line of largest area was the one that is measured strongest in 8 of 10 crystals (whose spectra we took from memory), and no efficiency was set against a measured one."}, "notes": ["Strongest means of largest area. Widths aren't calculated, and a narrow line may stand taller.", "Only a few kinds of bond are examined in naming a mode's motion, so it may also stretch others.", "Stability away from Γ wasn't calculated.", "The remaining notes are on the crystal's structure and ground state.", "r²SCAN+rVV10 puts Cu's and Ag's filled d levels too high, so such a compound's gap is typically 0.6 to 1.1 eV too narrow, and can close."], "caution": "Some of these results are doubtful; see the notes after them.", "structure": {"cell": {"a": 5.766, "c": 10.184}, "sites": [["Ag", "2a", 0, 0, 0], ["Al", "2c", 0, 0.5, 0.25], ["Si", "2b", 0, 0, 0.5], ["Se", "8g", 0.2166, 0.2304, 0.6354]], "relaxed_in": "r²SCAN+rVV10", "starting_structure": "a guess, made by putting other elements into a structure that a learned potential had relaxed, and scaling its cell"}, "values": {"lines_allowed_by_symmetry": 13, "strongest_line_cm-1": 181, "strongest_line_percent_of_area": 20, "strongest_line_efficiency_1e-9_per_cm_per_sr": 940, "total_efficiency_1e-9_per_cm_per_sr": 4600, "lines": [{"frequency_cm-1": 51, "symmetry": "E", "area_percent_of_strongest": 75, "kinetic_energy_and_motion": "Se 51%, Ag 44%"}, {"frequency_cm-1": 71, "symmetry": "B", "area_percent_of_strongest": 6, "kinetic_energy_and_motion": "Ag 65%, Se 25%"}, {"frequency_cm-1": 135, "symmetry": "E", "area_percent_of_strongest": 81, "kinetic_energy_and_motion": "Se 78%"}, {"frequency_cm-1": 136, "symmetry": "A", "area_percent_of_strongest": 99, "kinetic_energy_and_motion": "Se 100%"}, {"frequency_cm-1": 136, "symmetry": "B", "area_percent_of_strongest": 15, "kinetic_energy_and_motion": "Se 84%"}, {"frequency_cm-1": 153, "symmetry": "E", "area_percent_of_strongest": 8, "kinetic_energy_and_motion": "Se 69%, Ag 25%"}, {"frequency_cm-1": 181, "symmetry": "A", "area_percent_of_strongest": 100, "kinetic_energy_and_motion": "Se 100%"}, {"frequency_cm-1": 182, "symmetry": "B", "area_percent_of_strongest": 33, "kinetic_energy_and_motion": "Se 86%"}, {"frequency_cm-1": 226, "symmetry": "A", "area_percent_of_strongest": 77, "kinetic_energy_and_motion": "Se 100%"}, {"frequency_cm-1": 298, "symmetry": "B", "area_percent_of_strongest": "<1", "kinetic_energy_and_motion": "Al 73%, Se 26%; stretches Al–Se"}, {"frequency_cm-1": 355, "symmetry": "E", "area_percent_of_strongest": 2, "kinetic_energy_and_motion": "Al 69%, Se 21%; stretches Al–Se"}, {"frequency_cm-1": 407, "symmetry": "E", "area_percent_of_strongest": "<1", "kinetic_energy_and_motion": "Si 72%; stretches Si–Se"}, {"frequency_cm-1": 421, "symmetry": "B", "area_percent_of_strongest": "<1", "kinetic_energy_and_motion": "Si 82%; stretches Si–Se"}], "optical_modes_by_where_symmetry_allows_them": {"Raman": "3A", "Raman and infrared": "5B + 5E"}, "mean_electronic_permittivity": 6.35}, "ground_state": {"method": "r²SCAN+rVV10", "program": "dft", "energy_above_hull_meV_per_atom": 0, "magnetic_order": "none"}, "notes_on_the_results": {"notes": ["The line at 136 cm⁻¹ is 99% as strong as the strongest, so a small error could make them change places.", "A spectrum might not resolve the strongest and the line at 181.8 cm⁻¹. As one line, they would have an efficiency of 1240 × 10⁻⁹ per cm and steradian, but only vibrations that symmetry makes equal count as one line here.", "In the vibration at 181 cm⁻¹, with the largest move of an atom taken as 0.1 Å, the first-order changes of length include +0.03 Å for Si–Se (2.29 Å long), +0.07 Å for Al–Se (2.41 Å long) and −0.08 Å for Ag–Se (2.64 Å long).", "With a least direct gap of only 2.75 eV in r²SCAN+rVV10, the Raman strengths are rough, and in our test a gap of 1.2 eV gave ZnO the wrong strongest line. They grow fast as a gap narrows, so any error in the gap shows in them, and a laser of 2.33 eV that is near the real gap, or above it, gives other strengths, by resonance.", "Polar modes are given at their transverse frequencies, with only the Raman area that is scattered within about 15 cm⁻¹ of those. Their longitudinal and oblique waves scatter at other frequencies, up to 436 cm⁻¹, and are left out of the lines, the total and the shares."]}, "run_times": {"this_property": ["r²SCAN+rVV10 finite-difference Γ-point phonons with their ground state (7 atoms, 5×5×5 k-mesh): 48 s on 16 vCPUs (AMD EPYC).", "r²SCAN DFPT permittivity and Born charges with their ground state (7 atoms, 5×5×5 k-mesh, further k-points of its own for the field's response): 17 s on 16 vCPUs (AMD EPYC).", "r²SCAN DFPT Raman tensors and χ⁽²⁾ with their ground state (7 atoms, 4×4×4 k-mesh, 7×7×7 k-mesh for the density and further k-points of its own for the field's response): 2.2 min on 16 vCPUs (AMD EPYC).", "Together these used 53 vCPU-minutes."]}}